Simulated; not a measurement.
{"material": "P6₃mc AlN(10-10) on P4₂/mnm MgF₂(110)", "family": "junctions of semiconductors and insulators", "design": {"substrate": "MgF2", "film": "AlN", "fit": 1}, "method": "One abrupt interface between two stoichiometric slabs in vacuum, at 0 K, with the film strained to the substrate. Indices are on the axes of each space group's standard setting. Each crystal was relaxed beforehand in r²SCAN+rVV10 in VASP. The learned potential PET-MAD ranked its faces and endings, and with D3 chose the arrangement, and but for magnetic metals and some other magnets set the film's thinning and inner displacements and each slab's far face, which DFT holds as they are. r²SCAN+rVV10 in our DFT code (PAW, 480 eV, dipole correction) relaxed up to 6 Å on each side of the interface, and the same atoms of each slab alone, for up to three pairs of endings. The values are those of the pair with the highest work of separation less the cost of its two cuts, which is the potential's less what the bare slabs gain in DFT. Band edges are those of the unstrained bulk crystals in HSE06, plus any spin–orbit shift from r²SCAN in VASP, lined up by the atoms' potentials in each slab's middle, and followed to the interface along any field there.", "check_against_measurements": {"summary": "The valence offsets were compared with published measurements on 103 pairs, whatever face was measured, and the conduction offsets on 40, many of them derived from measured gaps. They were 0.91 and 0.93 eV off (root mean square). Half of the valence offsets were within 0.38 eV, but 19 missed by over 1 eV, and the worst by 3.9 eV. Sorted afterwards, those with a face that is said to be made neutral by a partly filled plane, or with a warning of a field, did no better than predicting no change, and those with a gap of over 6 eV were about 1.2 eV off. The work and the dipole are unchecked. About a fifth of the library was added after this comparison: most of its magnets, ordered alloys and semimetals, every crystal of over 24 atoms, and those with Pr, Nd or a noble gas.", "properties": {"valence offset": {"bar": "missed, with a mean error in a change of 0.92 eV, against a bar of 0.35 and 1.76 for predicting no change", "least_change_taken_as_resolved": "0.95 eV"}, "conduction offset": {"bar": "missed, with a mean error in a change of 0.70 eV, against a bar of 0.35 and 1.42 for predicting no change", "least_change_taken_as_resolved": "0.95 eV"}}}, "warnings": ["Nothing tests how far the two crystals would react in time, or whether this interface could be grown. Other faces, endings or oxygen contents can give very different values."], "caution": "Some of these results are doubtful; see the notes after them.", "substrate": {"formula": "MgF2", "space_group": "P4_2/mnm", "lattice_lengths_A": [4.586, 4.586, 3.027], "face": "(110)", "cells_in_the_ending": 1, "outer_planes_before_relaxing": "F, Mg₂F₂ at 1.3 Å, F at 2.6 Å", "on_the_relaxed_bare_face": "each element's outermost atom lies at a depth of 0.0 Å for F and 1.1 Å for Mg", "hse06_gap_eV": 9.63, "r2scan_rvv10_gap_without_spin_orbit_coupling_eV": 8.14, "spin_orbit_coupling_included": false, "bare_ionisation_energy_eV": 11.39, "bare_electron_affinity_eV": 1.76}, "film": {"formula": "AlN", "space_group": "P6_3mc", "lattice_lengths_A": [3.102, 3.102, 4.972], "face": "(10-10)", "cells_in_the_ending": 1, "outer_planes_before_relaxing": "AlN, AlN at 0.9 Å, AlN at 2.7 Å", "on_the_relaxed_bare_face": "each element's outermost atom lies at a depth of 0.0 Å for N and 0.2 Å for Al", "note": "The lattice lengths are the unstrained crystal's, and the bare levels the strained film's.", "hse06_gap_eV": 5.64, "r2scan_rvv10_gap_without_spin_orbit_coupling_eV": 4.88, "spin_orbit_coupling_included": false, "bare_ionisation_energy_eV": 6.79, "bare_electron_affinity_eV": 1.14}, "fit": "4 cells of AlN(10-10) on 3 of MgF₂(110), with [1-210] along [001], in 58.9 Å² and 220 atoms; the film is strained by −2.2% and −2.4% in the plane and +1.5% along its normal", "values": {"valence_offset_eV": 4.15, "conduction_offset_eV": 0.17, "work_of_separation_J_per_m2": 1.6, "shortest_distance_across_A": 1.79, "interface_dipole_eV": -0.45, "alignment": "staggered (type II), with the lower conduction edge in MgF₂ and the higher valence edge in AlN"}, "standard_errors": {}, "definitions": {"valence_offset_eV": "The film's valence edge less the substrate's.", "conduction_offset_eV": "The film's conduction edge less the substrate's.", "work_of_separation_J_per_m2": "The energy to part the interface into two relaxed slabs, with the film still strained.", "shortest_distance_across_A": "The shortest distance between an atom of the substrate and one of the film.", "interface_dipole_eV": "How far joining raises the film's levels against the substrate's, from where a common vacuum level puts them."}, "search": ["the learned potential PET-MAD, with D3's dispersion, relaxed 32 placings, and has a work of separation of 1.72 J/m² for this one", "MgF₂ ends, before relaxing and in one cell of its face, in F, Mg₂F₂ at 1.3 Å, F at 2.6 Å", "AlN ends, before relaxing and in one cell of its face, in AlN, AlN at 0.9 Å, AlN at 2.7 Å"], "other_endings": [], "bonding": "shortest distance across 1.79 Å (Al–F, the film's atom first); contacts within 1.17 times their covalent radii and 0.7 Å of both atoms' shortest: Al–F 6.8 per nm² at 1.79–1.83 Å, N–Mg 5.1 per nm² at 2.03–2.22 Å", "structure": {"cell_A": [[3.027, 0.0, 0.0], [0.0, 19.458, 0.0], [0.0, 0.0, 51.2]], "symbols": "F Mg Mg F F F F Mg Mg F F F F Mg Mg F F F F Mg Mg F F F F Mg Mg F F F F Mg Mg F F F F Mg Mg F F F F Mg Mg F F F F Mg Mg F F F F Mg Mg F F F F Mg Mg F F F F Mg Mg F F F F Mg Mg F F F F Mg Mg F F F F Mg Mg F F F F Mg Mg F F F F Mg Mg F F F F Mg Mg F F F Al N Al N Al N Al N Al N Al N Al N Al N Al N Al N Al N Al N Al N Al N Al N Al N Al N Al N Al N Al N Al N Al N Al N Al N Al N Al N Al N Al N Al N Al N Al N Al N Al N Al N Al N Al N Al N Al N Al N Al N Al N Al N Al N Al N Al N Al N Al N Al N Al N Al N Al N Al N Al N Al N Al N Al N", "substrate_atoms": 108, "positions_from_the_learned_potential_A": [[3.02, 0.01, 6.77], [0.0, 3.24, 8.17], [1.51, 0.0, 7.92], [1.52, 2.02, 7.97], [1.52, 4.47, 7.95], [3.02, 19.45, 9.32], [3.03, 3.25, 10.08], [0.0, 0.0, 11.3], [1.51, 3.24, 11.38], [1.51, 5.2, 11.33], [1.51, 1.29, 11.33], [0.0, 3.24, 12.63], [0.0, 0.0, 13.31], [0.0, 3.24, 14.59], [1.51, 0.0, 14.59], [1.51, 1.96, 14.59], [1.51, 4.52, 14.59], [0.0, 0.0, 15.87], [0.0, 3.24, 16.55], [0.0, 0.0, 17.83], [1.51, 3.24, 17.83], [1.51, 5.21, 17.83], [1.51, 1.28, 17.83], [0.0, 3.24, 19.11], [0.0, 0.0, 19.8], [0.0, 3.27, 21.07], [1.5, 0.06, 21.03], [1.51, 2.01, 21.03], [1.52, 4.53, 21.14], [3.0, 0.2, 22.26], [0.02, 3.15, 23.08], [2.93, 0.04, 24.14], [1.55, 3.23, 24.33], [1.58, 5.16, 24.32], [1.45, 1.29, 24.43], [0.06, 3.67, 25.63], [3.02, 6.49, 6.77], [0.0, 9.73, 8.17], [1.51, 6.49, 7.92], [1.52, 8.5, 7.97], [1.52, 10.96, 7.95], [3.02, 6.48, 9.32], [3.03, 9.73, 10.08], [0.0, 6.49, 11.3], [1.51, 9.73, 11.38], [1.51, 11.69, 11.33], [1.51, 7.77, 11.33], [0.0, 9.73, 12.63], [0.0, 6.49, 13.31], [0.0, 9.73, 14.59], [1.51, 6.49, 14.59], [1.51, 8.45, 14.59], [1.51, 11.01, 14.59], [0.0, 6.49, 15.87], [0.0, 9.73, 16.55], [0.0, 6.49, 17.83], [1.51, 9.73, 17.83], [1.51, 11.69, 17.83], [1.51, 7.77, 17.83], [0.0, 9.73, 19.11], [0.0, 6.49, 19.8], [0.02, 9.72, 21.01], [1.53, 6.49, 21.15], [1.54, 8.45, 21.08], [1.53, 10.97, 21.1], [0.03, 6.51, 22.45], [0.06, 9.6, 22.97], [0.07, 6.36, 24.7], [1.58, 9.42, 24.1], [1.59, 11.35, 24.42], [1.59, 7.59, 24.45], [0.08, 9.35, 25.48], [3.02, 12.98, 6.77], [0.0, 16.22, 8.17], [1.51, 12.97, 7.92], [1.52, 14.99, 7.97], [1.52, 17.44, 7.95], [3.02, 12.97, 9.32], [3.03, 16.22, 10.08], [0.0, 12.97, 11.3], [1.51, 16.22, 11.38], [1.51, 18.17, 11.33], [1.51, 14.26, 11.33], [0.0, 16.22, 12.63], [0.0, 12.97, 13.31], [0.0, 16.22, 14.59], [1.51, 12.97, 14.59], [1.51, 14.94, 14.59], [1.51, 17.49, 14.59], [0.0, 12.97, 15.87], [0.0, 16.22, 16.55], [0.0, 12.97, 17.83], [1.51, 16.22, 17.83], [1.51, 18.18, 17.83], [1.51, 14.25, 17.83], [0.0, 16.22, 19.11], [0.0, 12.97, 19.8], [3.01, 16.21, 21.05], [1.52, 12.94, 21.21], [1.5, 14.99, 21.25], [1.5, 17.5, 21.19], [0.01, 12.91, 22.44], [2.39, 15.96, 24.29], [0.08, 12.05, 25.29], [0.86, 16.67, 25.17], [1.38, 18.23, 23.89], [0.39, 13.85, 25.62], [0.0, 18.53, 25.81], [1.71, 16.85, 44.21], [1.71, 18.59, 44.43], [0.2, 19.14, 43.6], [0.2, 1.55, 43.51], [0.2, 16.74, 41.68], [0.2, 18.6, 41.73], [1.71, 19.15, 40.8], [1.71, 1.57, 40.79], [1.71, 16.73, 39.0], [1.71, 18.6, 39.01], [0.2, 19.16, 38.07], [0.2, 1.58, 38.06], [0.2, 16.73, 36.27], [0.2, 18.6, 36.28], [1.71, 19.16, 35.35], [1.71, 1.58, 35.34], [1.71, 16.73, 33.55], [1.71, 18.6, 33.56], [0.2, 19.16, 32.62], [0.2, 1.58, 32.61], [0.22, 16.74, 30.83], [0.2, 18.6, 30.86], [1.71, 19.2, 29.98], [1.7, 1.6, 29.96], [1.78, 16.74, 28.11], [1.7, 18.58, 28.22], [0.18, 19.25, 27.43], [0.18, 1.55, 27.32], [1.71, 11.99, 44.21], [1.71, 13.73, 44.43], [0.2, 14.27, 43.6], [0.2, 16.15, 43.51], [0.2, 11.88, 41.68], [0.2, 13.74, 41.73], [1.71, 14.29, 40.8], [1.71, 16.16, 40.79], [1.71, 11.86, 39.0], [1.71, 13.74, 39.01], [0.2, 14.3, 38.07], [0.2, 16.17, 38.06], [0.2, 11.86, 36.27], [0.2, 13.74, 36.28], [1.71, 14.3, 35.35], [1.71, 16.17, 35.34], [1.71, 11.86, 33.55], [1.71, 13.74, 33.56], [0.2, 14.3, 32.62], [0.2, 16.17, 32.61], [0.2, 11.84, 30.82], [0.22, 13.71, 30.84], [1.74, 14.31, 29.94], [1.74, 16.16, 29.91], [1.71, 11.91, 28.12], [1.77, 13.77, 28.14], [0.26, 14.41, 27.31], [0.28, 16.2, 27.16], [1.71, 7.12, 44.21], [1.71, 8.86, 44.43], [0.2, 9.41, 43.6], [0.2, 11.28, 43.51], [0.2, 7.01, 41.68], [0.2, 8.87, 41.73], [1.71, 9.42, 40.8], [1.71, 11.3, 40.79], [1.71, 7.0, 39.0], [1.71, 8.87, 39.01], [0.2, 9.43, 38.07], [0.2, 11.31, 38.06], [0.2, 7.0, 36.27], [0.2, 8.87, 36.28], [1.71, 9.43, 35.35], [1.71, 11.31, 35.34], [1.71, 7.0, 33.55], [1.71, 8.87, 33.56], [0.2, 9.43, 32.62], [0.2, 11.31, 32.61], [0.18, 6.97, 30.77], [0.18, 8.86, 30.81], [1.7, 9.39, 29.88], [1.71, 11.27, 29.88], [1.67, 6.92, 27.88], [1.68, 8.84, 28.02], [0.16, 9.55, 27.28], [0.2, 11.38, 27.2], [1.71, 2.26, 44.21], [1.71, 4.0, 44.43], [0.2, 4.55, 43.6], [0.2, 6.42, 43.51], [0.2, 2.15, 41.68], [0.2, 4.01, 41.73], [1.71, 4.56, 40.8], [1.71, 6.43, 40.79], [1.71, 2.13, 39.0], [1.71, 4.01, 39.01], [0.2, 4.57, 38.07], [0.2, 6.44, 38.06], [0.2, 2.13, 36.27], [0.2, 4.01, 36.28], [1.71, 4.57, 35.35], [1.71, 6.44, 35.34], [1.71, 2.13, 33.55], [1.71, 4.01, 33.56], [0.2, 4.57, 32.62], [0.2, 6.44, 32.61], [0.19, 2.16, 30.84], [0.18, 4.05, 30.83], [1.69, 4.59, 29.89], [1.69, 6.46, 29.78], [1.69, 2.1, 28.11], [1.66, 4.0, 28.11], [0.15, 4.52, 27.24], [0.15, 6.34, 26.94]], "relaxed_positions_A": [[3.02, 0.01, 6.77], [0.0, 3.24, 8.17], [1.51, 0.0, 7.92], [1.52, 2.02, 7.97], [1.52, 4.47, 7.95], [3.02, 19.45, 9.32], [3.03, 3.25, 10.08], [0.0, 0.0, 11.3], [1.51, 3.24, 11.38], [1.51, 5.2, 11.33], [1.51, 1.29, 11.33], [0.0, 3.24, 12.63], [0.0, 0.0, 13.31], [0.0, 3.24, 14.59], [1.51, 0.0, 14.59], [1.51, 1.96, 14.59], [1.51, 4.52, 14.59], [0.0, 0.0, 15.87], [0.0, 3.24, 16.55], [0.0, 0.0, 17.83], [1.51, 3.24, 17.83], [1.51, 5.21, 17.83], [1.51, 1.28, 17.83], [0.0, 3.24, 19.11], [0.0, 0.0, 19.8], [0.0, 3.27, 21.09], [1.5, 0.06, 21.04], [1.51, 2.01, 21.01], [1.52, 4.53, 21.13], [3.0, 0.2, 22.25], [0.02, 3.15, 23.09], [2.93, 0.03, 24.15], [1.54, 3.23, 24.36], [1.58, 5.16, 24.3], [1.45, 1.29, 24.39], [0.06, 3.69, 25.63], [3.02, 6.49, 6.77], [0.0, 9.73, 8.17], [1.51, 6.49, 7.92], [1.52, 8.5, 7.97], [1.52, 10.96, 7.95], [3.02, 6.48, 9.32], [3.03, 9.73, 10.08], [0.0, 6.49, 11.3], [1.51, 9.73, 11.38], [1.51, 11.69, 11.33], [1.51, 7.77, 11.33], [0.0, 9.73, 12.63], [0.0, 6.49, 13.31], [0.0, 9.73, 14.59], [1.51, 6.49, 14.59], [1.51, 8.45, 14.59], [1.51, 11.01, 14.59], [0.0, 6.49, 15.87], [0.0, 9.73, 16.55], [0.0, 6.49, 17.83], [1.51, 9.73, 17.83], [1.51, 11.69, 17.83], [1.51, 7.77, 17.83], [0.0, 9.73, 19.11], [0.0, 6.49, 19.8], [0.02, 9.72, 21.02], [1.53, 6.49, 21.17], [1.53, 8.45, 21.06], [1.53, 10.98, 21.09], [0.03, 6.53, 22.44], [0.05, 9.6, 22.97], [0.07, 6.35, 24.73], [1.57, 9.41, 24.11], [1.57, 11.35, 24.42], [1.58, 7.58, 24.44], [0.07, 9.35, 25.48], [3.02, 12.98, 6.77], [0.0, 16.22, 8.17], [1.51, 12.97, 7.92], [1.52, 14.99, 7.97], [1.52, 17.44, 7.95], [3.02, 12.97, 9.32], [3.03, 16.22, 10.08], [0.0, 12.97, 11.3], [1.51, 16.22, 11.38], [1.51, 18.17, 11.33], [1.51, 14.26, 11.33], [0.0, 16.22, 12.63], [0.0, 12.97, 13.31], [0.0, 16.22, 14.59], [1.51, 12.97, 14.59], [1.51, 14.94, 14.59], [1.51, 17.49, 14.59], [0.0, 12.97, 15.87], [0.0, 16.22, 16.55], [0.0, 12.97, 17.83], [1.51, 16.22, 17.83], [1.51, 18.18, 17.83], [1.51, 14.25, 17.83], [0.0, 16.22, 19.11], [0.0, 12.97, 19.8], [3.01, 16.21, 21.07], [1.52, 12.95, 21.22], [1.5, 14.99, 21.23], [1.5, 17.5, 21.16], [0.0, 12.92, 22.43], [2.44, 15.97, 24.27], [0.05, 12.06, 25.3], [0.91, 16.67, 25.18], [1.39, 18.22, 23.87], [0.5, 13.83, 25.64], [0.01, 18.52, 25.82], [1.71, 16.85, 44.25], [1.71, 18.59, 44.46], [0.2, 19.14, 43.63], [0.2, 1.55, 43.54], [0.2, 16.74, 41.71], [0.2, 18.6, 41.76], [1.71, 19.15, 40.84], [1.71, 1.57, 40.82], [1.71, 16.72, 39.03], [1.71, 18.6, 39.04], [0.2, 19.16, 38.1], [0.2, 1.57, 38.09], [0.2, 16.72, 36.3], [0.2, 18.6, 36.31], [1.72, 19.16, 35.38], [1.71, 1.57, 35.37], [1.71, 16.72, 33.58], [1.71, 18.6, 33.59], [0.2, 19.16, 32.65], [0.2, 1.57, 32.64], [0.23, 16.73, 30.85], [0.2, 18.59, 30.89], [1.71, 19.19, 29.99], [1.7, 1.6, 29.97], [1.79, 16.74, 28.12], [1.7, 18.58, 28.23], [0.18, 19.26, 27.44], [0.18, 1.56, 27.3], [1.71, 11.98, 44.25], [1.71, 13.72, 44.46], [0.2, 14.27, 43.63], [0.2, 16.14, 43.54], [0.2, 11.87, 41.71], [0.2, 13.74, 41.76], [1.71, 14.28, 40.84], [1.71, 16.16, 40.82], [1.71, 11.86, 39.03], [1.71, 13.73, 39.04], [0.2, 14.29, 38.1], [0.2, 16.17, 38.09], [0.2, 11.86, 36.3], [0.2, 13.73, 36.31], [1.72, 14.29, 35.38], [1.71, 16.17, 35.37], [1.71, 11.86, 33.58], [1.71, 13.73, 33.59], [0.2, 14.29, 32.65], [0.2, 16.17, 32.64], [0.21, 11.83, 30.85], [0.23, 13.71, 30.87], [1.75, 14.3, 29.97], [1.74, 16.16, 29.93], [1.72, 11.9, 28.14], [1.79, 13.76, 28.16], [0.28, 14.4, 27.33], [0.29, 16.2, 27.16], [1.71, 7.12, 44.25], [1.71, 8.86, 44.46], [0.2, 9.41, 43.63], [0.2, 11.28, 43.54], [0.2, 7.01, 41.71], [0.2, 8.87, 41.76], [1.71, 9.42, 40.84], [1.71, 11.29, 40.82], [1.71, 7.0, 39.03], [1.71, 8.87, 39.04], [0.2, 9.43, 38.1], [0.2, 11.3, 38.09], [0.2, 7.0, 36.3], [0.2, 8.87, 36.31], [1.72, 9.43, 35.38], [1.71, 11.3, 35.37], [1.71, 7.0, 33.58], [1.71, 8.87, 33.59], [0.2, 9.43, 32.65], [0.2, 11.3, 32.64], [0.18, 6.97, 30.8], [0.19, 8.85, 30.84], [1.7, 9.38, 29.91], [1.72, 11.27, 29.9], [1.67, 6.91, 27.9], [1.68, 8.84, 28.04], [0.17, 9.54, 27.29], [0.2, 11.37, 27.21], [1.71, 2.25, 44.25], [1.71, 3.99, 44.46], [0.2, 4.54, 43.63], [0.2, 6.41, 43.54], [0.2, 2.14, 41.71], [0.2, 4.01, 41.76], [1.71, 4.55, 40.84], [1.71, 6.43, 40.82], [1.71, 2.13, 39.03], [1.71, 4.0, 39.04], [0.2, 4.56, 38.1], [0.2, 6.44, 38.09], [0.2, 2.13, 36.3], [0.2, 4.0, 36.31], [1.72, 4.56, 35.38], [1.71, 6.44, 35.37], [1.71, 2.13, 33.58], [1.71, 4.0, 33.59], [0.2, 4.56, 32.65], [0.2, 6.44, 32.64], [0.19, 2.16, 30.86], [0.18, 4.04, 30.86], [1.69, 4.58, 29.92], [1.7, 6.46, 29.81], [1.69, 2.1, 28.12], [1.67, 4.0, 28.14], [0.15, 4.51, 27.26], [0.16, 6.34, 26.95]], "largest_force_eV_per_A": 0.077}, "notes_on_the_results": {"warnings": ["The joined cell has rearranged, moving an atom of F in MgF₂ by 2.3 Å, and another search could end elsewhere.", "The crystals have begun to react or mix, and the values include that. These atoms have lost at least half of their shortest bonds to their own crystal, and are bonded to the other: 1 F of MgF₂ (from Mg to Al)."]}, "run_times": ["structure search with the learned potential PET-MAD and D3 (220 atoms): 436 s on 16 vCPUs (Intel Xeon).", "r²SCAN+rVV10 potentials and edges of a bulk crystal in our DFT code, 2 runs (4 to 6 atoms): 3 to 4 s each on 16 vCPUs (AMD EPYC).", "HSE06 band edges of a bulk crystal in our DFT code, 2 runs (4 to 6 atoms): 5 to 8 s each on 16 vCPUs (Intel Xeon).", "r²SCAN+rVV10 relaxation of a slab in our DFT code, 3 runs (108 to 220 atoms): 70 to 601 s each on 16 vCPUs (AMD EPYC).", "r²SCAN+rVV10 single point of a slab in our DFT code, 3 runs (108 to 220 atoms): 43 to 403 s each on 16 vCPUs (AMD EPYC, Intel Xeon)."]}